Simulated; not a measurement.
{"formula": "Ti6BTe2", "space_group": "P-62m", "property": "magnetic ground state among collinear orders", "method": {"name": "r²SCAN", "program": "dft", "known_error": "On metals with no moment on V to Ni or in an f shell in our tests, it told rightly whether a magnet has a net moment or is an antiferromagnet in 4 of 7, gave moments to 7 of 18 that have no magnetic order, and made weak magnets' moments several times too large. Its competing phases and elements may have used any of our builds. Put on one zero, their energies agreed within 0.13 meV per atom in nine of ten, but about one magnetic run in fifty ended in another state."}, "notes": ["The moments are spins alone, and a site's is that within a sphere whose radius is about 0.4 of its atom's shortest bond.", "A label such as Ti1 counts that element's sites, in the structure's order.", "The values with spin–orbit coupling rest on a further run, with no atom moved and the spins started along c. All the others leave it out.", "The polarisation is averaged over about 0.1 eV."], "caution": "Some of these results are doubtful; see the notes after them.", "structure": {"cell": {"a": 6.983, "c": 3.542}, "sites": [["Ti", "3f", 0.3763, 0, 0], ["Ti", "3g", 0.776, 0, 0.5], ["B", "1a", 0, 0, 0], ["Te", "2d", "1/3", "2/3", 0.5]], "relaxed_in": "r²SCAN", "starting_structure": "a guess, made by putting other elements into another crystal's structure, and relaxing or resizing it with learned potentials"}, "values": {"magnetic_order": "ferromagnetic", "kind_of_order_is_decided_in_this_method": false, "net_moment_μB_per_formula_unit": 1.15, "magnetisation_T": 0.09, "site_moments_μB": {"Ti1": 0.11, "Ti2": 0.17}, "spin_polarisation_at_fermi_level_percent": 58, "with_spin_orbit": {"net_spin_moment_μB_per_formula_unit": 0.97}, "without_it_on_the_same_k_points": {"net_spin_moment_μB_per_formula_unit": 0.97}, "list_of_orders": [{"order": "parallel spins", "energy_meV_per_magnetic_atom": 0}, {"order": "no moments", "energy_meV_per_magnetic_atom": 0.6}]}, "ground_state": {"method": "r²SCAN", "program": "dft", "energy_above_hull_meV_per_atom": 32}, "notes_on_the_results": {"notes": ["By their coarse meshes of k-points, the list's energies can be several meV off.", "The magnetic order is undecided, since the lowest states are too close to rank with confidence. One of them has no moments, and the values are for another. The pairs that Te bridges at over 140° are Ti–Te–Ti at 5.28 Å (141°). DFT often gives a metal weak moments that the real one lacks, so this one's may not be real.", "This is the lowest state found from seven collinear starts. The list's distances and energies, per Ti, are from rougher runs with fewer k-points, on the structure relaxed from parallel spins. With the two compared states relaxed and with the full k-points, the best other state lies 1.0 meV per Ti higher."]}}